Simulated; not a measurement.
{"series": "Adsorption of OHx on GaN(0001), with H on three in four of the top Ga atoms", "what_changes": "the number of H", "about": "These values are gathered from the members' own records, and the series may have further members that aren't given here. A pair of members is compared in the methods that have both. The methods disagree on it if two put it in opposite orders, each by more than any stated margin, and it's otherwise too close to tell if one is within that margin. Signs are counted likewise. A percentage is null where the mean size is within the margin. Agreement between methods doesn't show that they're right.", "quantities": [{"quantity": "adsorption energy, in eV", "methods_and_checks": ["Plane-wave PAW DFT, with one adsorbate in a periodic slab's cell. A learned potential proposed the poses, r²SCAN+rVV10 relaxed the best, and the other functionals took its lowest structure, which they relaxed again on metals and left as it was elsewhere, so another form may be lower in them. Each value is for the lowest structure found in which the adsorbate stays whole, counted from the clean slab and the free adsorbate, and is negative for binding. A member that reacted in every start, or in effect in its lowest structure, is missing. Reactions weren't searched for and no barrier was calculated, so a member with no remark on a lower product may be only metastable too. Members can also differ in their cell, as each one's coverage shows, and unlike surfaces in their slab's thickness and in how fully they're ended."], "members": [{"member": "O", "note": "1.0 per nm²; O bonded to the surface's Ga at 1.78 Å, with 1 Ga–N bond of the slab opened; the search also met a lower product of a reaction, at -5.77 eV in r²SCAN+rVV10; its class is unchecked against measurements", "r²SCAN+rVV10": -2.11, "rev-vdW-DF2": -2.33, "RPBE-D3": -1.9, "HSE06-D3": -1.85, "ωB97M-V": -1.95}, {"member": "OH", "note": "1.0 per nm²; O bonded to the surface's Ga at 1.80 Å; this state may have a partly filled band, so its energy may depend more than usual on the coverage; the search also met a lower product of a reaction, at -3.10 eV in r²SCAN+rVV10; its class is unchecked against measurements; its own record has a doubt", "r²SCAN+rVV10": -1.95, "rev-vdW-DF2": -2.23, "RPBE-D3": -1.98, "HSE06-D3": -1.24}, {"member": "H2O", "note": "1.0 per nm²; O bonded to the surface's Ga at 2.04 Å; its class is unchecked against measurements", "r²SCAN+rVV10": -1.41, "rev-vdW-DF2": -1.18, "RPBE-D3": -1.09, "HSE06-D3": -1.34, "ωB97M-V": -1.4}], "agreement": {"margin": 0.05, "all methods": {"on_each_member's_sign": {"agree": 3, "disagree": 0}, "on_each_pair's_order": {"agree": 1, "disagree": 2}}, "rev-vdW-DF2 against r²SCAN+rVV10": {"on_each_member's_sign": {"agree": 3, "disagree": 0}, "on_each_pair's_order": {"agree": 3, "disagree": 0}, "mean_difference": -0.09, "mean_absolute_difference_as_percent_of_the_mean_size": 13.3, "mean_absolute_difference_in_changes_between_members_as_percent_of_their_mean_size": 72.9}, "RPBE-D3 against r²SCAN+rVV10": {"on_each_member's_sign": {"agree": 3, "disagree": 0}, "on_each_pair's_order": {"agree": 2, "disagree": 1}, "mean_difference": 0.167, "mean_absolute_difference_as_percent_of_the_mean_size": 10.2, "mean_absolute_difference_in_changes_between_members_as_percent_of_their_mean_size": 50.0}, "HSE06-D3 against r²SCAN+rVV10": {"on_each_member's_sign": {"agree": 3, "disagree": 0}, "on_each_pair's_order": {"agree": 2, "disagree": 1}, "mean_difference": 0.347, "mean_absolute_difference_as_percent_of_the_mean_size": 19.0, "mean_absolute_difference_in_changes_between_members_as_percent_of_their_mean_size": 91.4}, "ωB97M-V against r²SCAN+rVV10": {"on_each_member's_sign": {"agree": 2, "disagree": 0}, "on_each_pair's_order": {"agree": 1, "disagree": 0}, "mean_difference": 0.085, "mean_absolute_difference_as_percent_of_the_mean_size": 4.8, "mean_absolute_difference_in_changes_between_members_as_percent_of_their_mean_size": 21.4}}}]}